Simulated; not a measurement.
{"series": "Ordered monolayers: R = octadecyl; bare monoclinic WO₃(001); 3.69 molecules per nm²", "what_changes": "the head", "about": "These values are gathered from the members' own records, and the series may have further members that aren't given here. A pair of members is compared in the methods that have both. The methods disagree on it if two put it in opposite orders, each by more than any stated margin, and it's otherwise too close to tell if one is within that margin. Signs are counted likewise. A percentage is null where the mean size is within the margin. Agreement between methods doesn't show that they're right.", "quantities": [{"quantity": "the energy of the equation, per molecule, in eV", "methods_and_checks": ["Plane-wave PAW DFT in VASP 6.6.1, at 0 K with no vibrations. rev-vdW-DF2 relaxed the structures, and r²SCAN+rVV10, optB88-vdW and BEEF-vdW are single points on those. These calculations missed our marks against measured monolayers, as their changes of work function are off by 69 to 87%, mostly too negative, and their energies are unchecked. A second, harder search of 55 random layers found a packing over 0.1 eV lower for 3 of them, by up to 0.3 eV (16%). It moved their changes of work function, which depend strongly on the packing, by about 0.14 eV (12%) on average, and by up to 1.6 eV."], "members": [{"member": "R–COOH → RCOO* + H*", "note": "Protons moved as it relaxed. In each cell the molecules have given none to the face, where by the equation they give 2. The values are of the relaxed structure.", "rev-vdW-DF2": -2.76, "r²SCAN+rVV10": -2.85, "optB88-vdW": -3.5, "BEEF-vdW": -2.1}, {"member": "R–NH₂ → RNH₂*", "rev-vdW-DF2": -2.98, "r²SCAN+rVV10": -3.07, "optB88-vdW": -3.68, "BEEF-vdW": -2.21}, {"member": "R–OH → RO* + H*", "note": "Protons moved as it relaxed. In each cell the molecules have given none to the face, where by the equation they give 2. The values are of the relaxed structure.", "rev-vdW-DF2": -2.66, "r²SCAN+rVV10": -2.76, "optB88-vdW": -3.36, "BEEF-vdW": -2.01}, {"member": "R–PO(OH)₂ → RPO₃H* + H*", "note": "Protons moved as it relaxed. In each cell the molecules have given none to the face, where by the equation they give 2. The values are of the relaxed structure.", "rev-vdW-DF2": -3.34, "r²SCAN+rVV10": -3.46, "optB88-vdW": -4.1, "BEEF-vdW": -2.45}, {"member": "R–SH → RS* + H*", "note": "Protons moved as it relaxed. In each cell the molecules have given none to the face, where by the equation they give 2. The values are of the relaxed structure.", "rev-vdW-DF2": -2.39, "r²SCAN+rVV10": -2.46, "optB88-vdW": -3.1, "BEEF-vdW": -1.72}, {"member": "R–SO₃H → RSO₃* + H*", "rev-vdW-DF2": -2.71, "r²SCAN+rVV10": -2.8, "optB88-vdW": -3.45, "BEEF-vdW": -1.93}], "agreement": {"margin": 0.1, "all methods": {"on_each_member's_sign": {"agree": 6, "disagree": 0}, "on_each_pair's_order": {"agree": 12, "disagree": 0, "too_close_to_tell": 3}}, "r²SCAN+rVV10 against rev-vdW-DF2": {"on_each_member's_sign": {"agree": 6, "disagree": 0}, "on_each_pair's_order": {"agree": 12, "disagree": 0, "too_close_to_tell": 3}, "mean_difference": -0.0933, "mean_absolute_difference_as_percent_of_the_mean_size": 3.3, "mean_absolute_difference_in_changes_between_members_as_percent_of_their_mean_size": 4.9}, "optB88-vdW against rev-vdW-DF2": {"on_each_member's_sign": {"agree": 6, "disagree": 0}, "on_each_pair's_order": {"agree": 12, "disagree": 0, "too_close_to_tell": 3}, "mean_difference": -0.725, "mean_absolute_difference_as_percent_of_the_mean_size": 25.8, "mean_absolute_difference_in_changes_between_members_as_percent_of_their_mean_size": 7.8}, "BEEF-vdW against rev-vdW-DF2": {"on_each_member's_sign": {"agree": 6, "disagree": 0}, "on_each_pair's_order": {"agree": 12, "disagree": 0, "too_close_to_tell": 3}, "mean_difference": 0.737, "mean_absolute_difference_as_percent_of_the_mean_size": 26.2, "mean_absolute_difference_in_changes_between_members_as_percent_of_their_mean_size": 28.8}}}, {"quantity": "the change of work function, in eV", "methods_and_checks": ["Plane-wave PAW DFT in VASP 6.6.1, at 0 K with no vibrations. rev-vdW-DF2 relaxed the structures, and r²SCAN+rVV10, optB88-vdW and BEEF-vdW are single points on those. These calculations missed our marks against measured monolayers, as their changes of work function are off by 69 to 87%, mostly too negative, and their energies are unchecked. A second, harder search of 55 random layers found a packing over 0.1 eV lower for 3 of them, by up to 0.3 eV (16%). It moved their changes of work function, which depend strongly on the packing, by about 0.14 eV (12%) on average, and by up to 1.6 eV."], "members": [{"member": "R–COOH → RCOO* + H*", "note": "Protons moved as it relaxed. In each cell the molecules have given none to the face, where by the equation they give 2. The values are of the relaxed structure.", "rev-vdW-DF2": -1.91, "r²SCAN+rVV10": -1.95, "optB88-vdW": -1.92, "BEEF-vdW": -1.9}, {"member": "R–NH₂ → RNH₂*", "rev-vdW-DF2": -1.99, "r²SCAN+rVV10": -1.99, "optB88-vdW": -1.99, "BEEF-vdW": -1.96}, {"member": "R–OH → RO* + H*", "note": "Protons moved as it relaxed. In each cell the molecules have given none to the face, where by the equation they give 2. The values are of the relaxed structure.", "rev-vdW-DF2": -1.8, "r²SCAN+rVV10": -1.81, "optB88-vdW": -1.81, "BEEF-vdW": -1.79}, {"member": "R–PO(OH)₂ → RPO₃H* + H*", "note": "Protons moved as it relaxed. In each cell the molecules have given none to the face, where by the equation they give 2. The values are of the relaxed structure.", "rev-vdW-DF2": -1.99, "r²SCAN+rVV10": -2.02, "optB88-vdW": -2.0, "BEEF-vdW": -2.0}, {"member": "R–SH → RS* + H*", "note": "Protons moved as it relaxed. In each cell the molecules have given none to the face, where by the equation they give 2. The values are of the relaxed structure.", "rev-vdW-DF2": -1.84, "r²SCAN+rVV10": -1.86, "optB88-vdW": -1.84, "BEEF-vdW": -1.83}, {"member": "R–SO₃H → RSO₃* + H*", "rev-vdW-DF2": -0.01, "r²SCAN+rVV10": 0.07, "optB88-vdW": 0.0, "BEEF-vdW": 0.09}], "agreement": {"margin": 0.3, "all methods": {"on_each_member's_sign": {"agree": 5, "disagree": 0, "too_close_to_tell": 1}, "on_each_pair's_order": {"agree": 5, "disagree": 0, "too_close_to_tell": 10}}, "r²SCAN+rVV10 against rev-vdW-DF2": {"on_each_member's_sign": {"agree": 5, "disagree": 0, "too_close_to_tell": 1}, "on_each_pair's_order": {"agree": 5, "disagree": 0, "too_close_to_tell": 10}, "mean_difference": -0.00333, "mean_absolute_difference_as_percent_of_the_mean_size": 1.9, "mean_absolute_difference_in_changes_between_members_as_percent_of_their_mean_size": 6.6}, "optB88-vdW against rev-vdW-DF2": {"on_each_member's_sign": {"agree": 5, "disagree": 0, "too_close_to_tell": 1}, "on_each_pair's_order": {"agree": 5, "disagree": 0, "too_close_to_tell": 10}, "mean_difference": -0.00333, "mean_absolute_difference_as_percent_of_the_mean_size": 0.4, "mean_absolute_difference_in_changes_between_members_as_percent_of_their_mean_size": 1.3}, "BEEF-vdW against rev-vdW-DF2": {"on_each_member's_sign": {"agree": 5, "disagree": 0, "too_close_to_tell": 1}, "on_each_pair's_order": {"agree": 5, "disagree": 0, "too_close_to_tell": 10}, "mean_difference": 0.025, "mean_absolute_difference_as_percent_of_the_mean_size": 1.8, "mean_absolute_difference_in_changes_between_members_as_percent_of_their_mean_size": 5.8}}}]}